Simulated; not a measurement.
{"material": "P6₃/mmc InSe(0001) on Cmc2₁ Cs₂S₃(110)", "family": "junctions of semiconductors and insulators", "design": {"substrate": "Cs2S3", "film": "InSe", "fit": 1}, "method": "One abrupt interface between two stoichiometric slabs in vacuum, at 0 K, with the film strained to the substrate. Indices are on the axes of each space group's standard setting. Each crystal was relaxed beforehand in r²SCAN+rVV10 in VASP. The learned potential PET-MAD ranked its faces and endings, and with D3 chose the arrangement, and but for magnetic metals and some other magnets set the film's thinning and inner displacements and each slab's far face, which DFT holds as they are. r²SCAN+rVV10 in our DFT code (PAW, 480 eV, dipole correction) relaxed up to 6 Å on each side of the interface, and the same atoms of each slab alone, for up to three pairs of endings. The values are those of the pair with the highest work of separation less the cost of its two cuts, which is the potential's less what the bare slabs gain in DFT. Band edges are those of the unstrained bulk crystals in HSE06, plus any spin–orbit shift from r²SCAN in VASP, lined up by the atoms' potentials in each slab's middle, and followed to the interface along any field there.", "check_against_measurements": {"summary": "The valence offsets were compared with published measurements on 103 pairs, whatever face was measured, and the conduction offsets on 40, many of them derived from measured gaps. They were 0.91 and 0.93 eV off (root mean square). Half of the valence offsets were within 0.38 eV, but 19 missed by over 1 eV, and the worst by 3.9 eV. Sorted afterwards, those with a face that is said to be made neutral by a partly filled plane, or with a warning of a field, did no better than predicting no change, and those with a gap of over 6 eV were about 1.2 eV off. The work and the dipole are unchecked. About a fifth of the library was added after this comparison: most of its magnets, ordered alloys and semimetals, every crystal of over 24 atoms, and those with Pr, Nd or a noble gas.", "properties": {"valence offset": {"bar": "missed, with a mean error in a change of 0.92 eV, against a bar of 0.35 and 1.76 for predicting no change", "least_change_taken_as_resolved": "0.95 eV"}, "conduction offset": {"bar": "missed, with a mean error in a change of 0.70 eV, against a bar of 0.35 and 1.42 for predicting no change", "least_change_taken_as_resolved": "0.95 eV"}}}, "warnings": ["Nothing tests how far the two crystals would react in time, or whether this interface could be grown. Other faces, endings or oxygen contents can give very different values."], "caution": "Some of these results are doubtful; see the notes after them.", "substrate": {"formula": "Cs2S3", "space_group": "Cmc2_1", "lattice_lengths_A": [7.67, 10.953, 7.985], "face": "(110)", "cells_in_the_ending": 1, "outer_planes_before_relaxing": "CsS, S at 1.4 Å, Cs at 2.1 Å, S at 2.4 Å", "on_the_relaxed_bare_face": "each element's outermost atom lies at a depth of 0.0 Å for Cs and 0.0 Å for S", "hse06_gap_eV": 2.42, "r2scan_rvv10_gap_without_spin_orbit_coupling_eV": 1.62, "spin_orbit_coupling_included": true, "bare_ionisation_energy_eV": 3.86, "bare_electron_affinity_eV": 1.44}, "film": {"formula": "InSe", "space_group": "P6_3/mmc", "lattice_lengths_A": [4.026, 4.026, 16.911], "face": "(0001)", "cells_in_the_ending": 1, "outer_planes_before_relaxing": "Se, In at 1.3 Å", "on_the_relaxed_bare_face": "each element's outermost atom lies at a depth of 0.0 Å for Se and 1.3 Å for In", "note": "The lattice lengths are the unstrained crystal's, and the bare levels the strained film's.", "hse06_gap_eV": 1.12, "r2scan_rvv10_gap_without_spin_orbit_coupling_eV": 0.81, "spin_orbit_coupling_included": true, "bare_ionisation_energy_eV": 5.65, "bare_electron_affinity_eV": 4.53}, "fit": "4 cells of InSe(0001) on 1 of Cs₂S₃(110), with [1-100] along [1-10], in 53.4 Å² and 78 atoms; the film is strained by −0.8% and −4.1% in the plane and +1.6% along its normal", "values": {"valence_offset_eV": -1.04, "conduction_offset_eV": -2.34, "work_of_separation_J_per_m2": 0.21, "shortest_distance_across_A": 3.36, "interface_dipole_eV": 0.75, "alignment": "staggered (type II), with the lower conduction edge in InSe and the higher valence edge in Cs₂S₃"}, "standard_errors": {"valence_offset_eV": 0.2, "conduction_offset_eV": 0.2, "interface_dipole_eV": 0.2}, "definitions": {"valence_offset_eV": "The film's valence edge less the substrate's.", "conduction_offset_eV": "The film's conduction edge less the substrate's.", "work_of_separation_J_per_m2": "The energy to part the interface into two relaxed slabs, with the film still strained.", "shortest_distance_across_A": "The shortest distance between an atom of the substrate and one of the film.", "interface_dipole_eV": "How far joining raises the film's levels against the substrate's, from where a common vacuum level puts them.", "standard_errors": "Rough allowances for tied endings, a field in a slab, charge in r²SCAN's bands or a semimetal's gap on the k-mesh. They aren't statistical, and leave out the method's own error."}, "search": ["the learned potential PET-MAD, with D3's dispersion, relaxed 32 placings, and has a work of separation of 0.28 J/m² for this one", "Cs₂S₃ ends, before relaxing and in one cell of its face, in CsS, S at 1.4 Å, Cs at 2.1 Å, S at 2.4 Å", "InSe ends, before relaxing and in one cell of its face, in Se, In at 1.3 Å"], "other_endings": [], "bonding": "shortest distance across 3.36 Å (Se–S, the film's atom first); contacts within 1.17 times their covalent radii and 0.7 Å of both atoms' shortest: Se–Cs 5.6 per nm² at 3.74–3.82 Å", "structure": {"cell_A": [[6.686, 0.0, 0.0], [0.0, 7.985, 0.0], [0.0, 0.0, 57.6]], "symbols": "Cs S S Cs S S Cs S S Cs Cs S S Cs S S Cs S S Cs Cs S S Cs S S Cs S S Cs Se In In Se Se In In Se Se In In Se Se In In Se Se In In Se Se In In Se Se In In Se Se In In Se Se In In Se Se In In Se Se In In Se Se In In Se", "substrate_atoms": 30, "positions_from_the_learned_potential_A": [[0.33, 7.78, 7.27], [3.65, 6.79, 7.31], [2.5, 5.6, 8.56], [3.46, 1.89, 9.12], [0.12, 2.61, 9.52], [1.97, 6.73, 10.23], [5.32, 5.74, 10.39], [6.19, 1.47, 11.15], [4.85, 2.65, 12.25], [1.51, 3.95, 12.54], [2.72, 7.94, 13.39], [6.06, 6.64, 13.69], [4.73, 5.49, 14.8], [5.69, 1.72, 15.47], [2.37, 2.65, 15.79], [4.14, 6.64, 16.43], [0.82, 5.72, 16.75], [1.78, 1.49, 17.42], [0.45, 2.65, 18.53], [3.79, 3.95, 18.83], [5.01, 7.94, 19.68], [1.71, 6.62, 20.05], [0.32, 5.45, 21.09], [1.18, 1.72, 21.83], [4.53, 2.75, 21.89], [6.27, 6.62, 22.64], [2.93, 5.96, 23.41], [4.07, 1.53, 23.51], [2.85, 2.59, 24.78], [6.17, 3.79, 24.81], [5.04, 5.87, 50.33], [3.96, 7.86, 49.01], [3.95, 7.87, 46.22], [5.03, 5.87, 44.9], [3.96, 7.86, 41.74], [5.05, 5.87, 40.42], [5.05, 5.87, 37.63], [3.96, 7.86, 36.31], [5.04, 5.86, 33.15], [3.96, 7.86, 31.84], [3.93, 7.84, 29.04], [5.04, 5.84, 27.7], [5.04, 1.87, 50.33], [3.96, 3.87, 49.01], [3.95, 3.88, 46.22], [5.03, 1.88, 44.9], [3.96, 3.87, 41.74], [5.05, 1.87, 40.42], [5.05, 1.87, 37.63], [3.96, 3.87, 36.31], [5.04, 1.87, 33.15], [3.96, 3.87, 31.84], [3.98, 3.84, 29.06], [5.06, 1.84, 27.72], [1.7, 7.86, 50.33], [0.61, 1.87, 49.01], [0.61, 1.88, 46.22], [1.69, 7.87, 44.9], [0.62, 1.87, 41.74], [1.7, 7.86, 40.42], [1.71, 7.86, 37.63], [0.62, 1.88, 36.31], [1.7, 7.86, 33.15], [0.62, 1.87, 31.84], [0.62, 1.82, 29.06], [1.69, 7.83, 27.66], [1.7, 3.87, 50.33], [0.61, 5.87, 49.01], [0.61, 5.87, 46.22], [1.69, 3.88, 44.9], [0.62, 5.87, 41.74], [1.7, 3.87, 40.42], [1.71, 3.87, 37.63], [0.62, 5.87, 36.31], [1.7, 3.86, 33.15], [0.61, 5.87, 31.84], [0.62, 5.88, 29.06], [1.7, 3.86, 27.76]], "relaxed_positions_A": [[0.33, 7.78, 7.27], [3.65, 6.79, 7.31], [2.5, 5.6, 8.56], [3.46, 1.89, 9.12], [0.12, 2.61, 9.52], [1.97, 6.73, 10.23], [5.32, 5.74, 10.39], [6.19, 1.47, 11.15], [4.85, 2.65, 12.25], [1.51, 3.95, 12.54], [2.72, 7.94, 13.39], [6.06, 6.64, 13.69], [4.73, 5.49, 14.8], [5.69, 1.72, 15.47], [2.37, 2.65, 15.79], [4.14, 6.64, 16.43], [0.82, 5.72, 16.75], [1.78, 1.49, 17.42], [0.45, 2.65, 18.53], [3.79, 3.95, 18.83], [5.01, 7.94, 19.68], [1.72, 6.6, 20.09], [0.31, 5.46, 21.14], [1.18, 1.71, 21.8], [4.5, 2.73, 21.94], [6.28, 6.66, 22.69], [2.95, 5.93, 23.32], [4.06, 1.51, 23.57], [2.87, 2.59, 24.88], [6.2, 3.8, 24.71], [5.05, 5.86, 50.31], [3.96, 7.86, 48.99], [3.96, 7.86, 46.21], [5.04, 5.87, 44.88], [3.97, 7.86, 41.72], [5.05, 5.86, 40.4], [5.05, 5.86, 37.61], [3.97, 7.86, 36.29], [5.05, 5.86, 33.13], [3.96, 7.85, 31.81], [3.93, 7.86, 29.02], [5.04, 5.86, 27.71], [5.05, 1.87, 50.31], [3.96, 3.87, 48.99], [3.96, 3.87, 46.21], [5.04, 1.87, 44.88], [3.97, 3.86, 41.72], [5.05, 1.87, 40.4], [5.05, 1.87, 37.61], [3.97, 3.87, 36.29], [5.05, 1.86, 33.13], [3.96, 3.86, 31.81], [3.98, 3.84, 29.02], [5.04, 1.85, 27.69], [1.71, 7.86, 50.31], [0.62, 1.87, 48.99], [0.62, 1.87, 46.21], [1.7, 7.86, 44.88], [0.63, 1.87, 41.72], [1.71, 7.86, 40.4], [1.71, 7.86, 37.61], [0.63, 1.87, 36.29], [1.7, 7.85, 33.13], [0.63, 1.86, 31.81], [0.6, 1.84, 29.03], [1.69, 7.85, 27.67], [1.71, 3.86, 50.31], [0.62, 5.86, 48.99], [0.62, 5.87, 46.21], [1.7, 3.87, 44.88], [0.63, 5.86, 41.72], [1.71, 3.86, 40.4], [1.71, 3.87, 37.61], [0.63, 5.86, 36.29], [1.7, 3.86, 33.13], [0.62, 5.86, 31.82], [0.62, 5.89, 29.04], [1.69, 3.87, 27.75]], "largest_force_eV_per_A": 0.016}, "notes_on_the_results": {"warnings": ["In r²SCAN's narrower gaps the two crystals' bands overlap, so charge that passes between them may make the offsets too small."]}, "run_times": ["structure search with the learned potential PET-MAD and D3 (78 atoms): 117 s on 16 vCPUs (AMD EPYC).", "r²SCAN+rVV10 potentials and edges of a bulk crystal in our DFT code, 2 runs (8 to 10 atoms): 7 to 8 s each on 16 vCPUs (AMD EPYC, Intel Xeon).", "HSE06 band edges of a bulk crystal in our DFT code, 2 runs (8 to 10 atoms): 14 s each on 16 vCPUs (AMD EPYC, Intel Xeon).", "r²SCAN+rVV10 relaxation of a slab in our DFT code, 3 runs (30 to 78 atoms): 28 to 200 s each on 16 vCPUs (Intel Xeon).", "r²SCAN+rVV10 single point of a slab in our DFT code, 3 runs (30 to 78 atoms): 22 to 211 s each on 16 vCPUs (AMD EPYC, Intel Xeon)."]}